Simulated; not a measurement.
{"material": "P6₃mc PbI₂(0001) on P4₂/mnm SnO₂(100)", "family": "junctions of semiconductors and insulators", "design": {"substrate": "SnO2", "film": "PbI2", "fit": 1}, "method": "One abrupt interface between two stoichiometric slabs in vacuum, at 0 K, with the film strained to the substrate. Indices are on the axes of each space group's standard setting. Each crystal was relaxed beforehand in r²SCAN+rVV10 in VASP. The learned potential PET-MAD ranked its faces and endings, and with D3 chose the arrangement, and but for magnetic metals and some other magnets set the film's thinning and inner displacements and each slab's far face, which DFT holds as they are. r²SCAN+rVV10 in our DFT code (PAW, 480 eV, dipole correction) relaxed up to 6 Å on each side of the interface, and the same atoms of each slab alone, for up to three pairs of endings. The values are those of the pair with the highest work of separation less the cost of its two cuts, which is the potential's. Band edges are those of the unstrained bulk crystals in HSE06, plus any spin–orbit shift, lined up by the atoms' potentials in each slab's middle, and followed to the interface along any field there. The spin–orbit shifts of PbI₂ are HSE06's own, on that build. They're how far the whole zone's edges move, against the mean potential, when the coupling is turned on. The spin–orbit shifts of SnO₂ are from r²SCAN in VASP.", "check_against_measurements": {"summary": "The valence offsets were compared with published measurements on 103 pairs, whatever face was measured, and the conduction offsets on 40, many of them derived from measured gaps. They were 0.91 and 0.93 eV off (root mean square). Half of the valence offsets were within 0.38 eV, but 19 missed by over 1 eV, and the worst by 3.9 eV. Sorted afterwards, those with a face that is said to be made neutral by a partly filled plane, or with a warning of a field, did no better than predicting no change, and those with a gap of over 6 eV were about 1.2 eV off. The work and the dipole are unchecked. About a fifth of the library was added after this comparison: most of its magnets, ordered alloys and semimetals, every crystal of over 24 atoms, and those with Pr, Nd or a noble gas.", "properties": {"valence offset": {"bar": "missed, with a mean error in a change of 0.92 eV, against a bar of 0.35 and 1.76 for predicting no change", "least_change_taken_as_resolved": "0.95 eV"}, "conduction offset": {"bar": "missed, with a mean error in a change of 0.70 eV, against a bar of 0.35 and 1.42 for predicting no change", "least_change_taken_as_resolved": "0.95 eV"}}}, "warnings": ["Nothing tests how far the two crystals would react in time, or whether this interface could be grown. Other faces, endings or oxygen contents can give very different values."], "caution": "Some of these results are doubtful; see the notes after them.", "substrate": {"formula": "SnO2", "space_group": "P4_2/mnm", "lattice_lengths_A": [4.752, 4.752, 3.205], "face": "(100)", "cells_in_the_ending": 1, "outer_planes_before_relaxing": "O, Sn at 0.9 Å, O at 1.8 Å, O at 2.4 Å", "on_the_relaxed_bare_face": "each element's outermost atom lies at a depth of 0.0 Å for O and 1.0 Å for Sn", "hse06_gap_eV": 2.85, "r2scan_rvv10_gap_without_spin_orbit_coupling_eV": 1.75, "spin_orbit_coupling_included": true, "bare_ionisation_energy_eV": 9.29, "bare_electron_affinity_eV": 6.44}, "film": {"formula": "PbI2", "space_group": "P6_3mc", "lattice_lengths_A": [4.57, 4.57, 14.122], "face": "(0001)", "cells_in_the_ending": 1, "outer_planes_before_relaxing": "I, Pb at 1.9 Å", "on_the_relaxed_bare_face": "each element's outermost atom lies at a depth of 0.0 Å for I and 1.8 Å for Pb", "note": "The lattice lengths are the unstrained crystal's, and the bare levels the strained film's.", "hse06_gap_eV": 2.05, "r2scan_rvv10_gap_without_spin_orbit_coupling_eV": 2.59, "spin_orbit_coupling_included": true, "bare_ionisation_energy_eV": 6.47, "bare_electron_affinity_eV": 4.42}, "fit": "4 cells of PbI₂(0001) on 5 of SnO₂(100), with [11-20] along [010], in 76.1 Å² and 168 atoms; the film is strained by +4.0% and +1.2% in the plane and −3.0% along its normal", "values": {"valence_offset_eV": 2.55, "conduction_offset_eV": 1.75, "work_of_separation_J_per_m2": 0.19, "shortest_distance_across_A": 3.17, "interface_dipole_eV": -0.27, "alignment": "staggered (type II), with the lower conduction edge in SnO₂ and the higher valence edge in PbI₂"}, "standard_errors": {}, "definitions": {"valence_offset_eV": "The film's valence edge less the substrate's.", "conduction_offset_eV": "The film's conduction edge less the substrate's.", "work_of_separation_J_per_m2": "The energy to part the interface into two relaxed slabs, with the film still strained.", "shortest_distance_across_A": "The shortest distance between an atom of the substrate and one of the film.", "interface_dipole_eV": "How far joining raises the film's levels against the substrate's, from where a common vacuum level puts them."}, "search": ["the learned potential PET-MAD, with D3's dispersion, relaxed 32 placings, and has a work of separation of 0.21 J/m² for this one", "SnO₂ ends, before relaxing and in one cell of its face, in O, Sn at 0.9 Å, O at 1.8 Å, O at 2.4 Å", "PbI₂ ends, before relaxing and in one cell of its face, in I, Pb at 1.9 Å", "this PbI₂ is the 4H polytype, with four planes of anions to a repeat"], "other_endings": [], "bonding": "shortest distance across 3.17 Å (I–O, the film's atom first); contacts within 1.17 times their covalent radii and 0.7 Å of both atoms' shortest: none", "structure": {"cell_A": [[0.0, 4.752, 0.0], [-16.024, 0.0, 0.0], [0.0, 0.0, 60.48]], "symbols": "O Sn O O Sn O O Sn O O Sn O O Sn O O Sn O O Sn O O Sn O O Sn O O Sn O O Sn O O Sn O O Sn O O Sn O O Sn O O Sn O O Sn O O Sn O O Sn O O Sn O O Sn O O Sn O O Sn O O Sn O O Sn O O Sn O O Sn O O Sn O O Sn O O Sn O O Sn O O Sn O O Sn O O Sn O O Sn O O Sn O O Sn O O Sn O O Sn O O Sn O I Pb I I Pb I I Pb I I Pb I I Pb I I Pb I I Pb I I Pb I I Pb I I Pb I I Pb I I Pb I I Pb I I Pb I I Pb I I Pb I", "substrate_atoms": 120, "positions_from_the_learned_potential_A": [[-12.82, 1.73, 7.27], [-11.22, 2.32, 8.3], [-12.82, 3.43, 9.16], [-11.22, 0.97, 9.82], [-12.82, 0.01, 10.7], [-11.22, 3.82, 11.61], [-12.82, 1.45, 12.16], [-11.22, 2.38, 13.07], [-12.82, 3.3, 14.0], [-11.22, 0.92, 14.53], [-12.82, 0.0, 15.45], [-11.22, 3.83, 16.37], [-12.82, 1.45, 16.9], [-11.22, 2.38, 17.83], [-12.82, 3.3, 18.75], [-11.22, 0.92, 19.28], [-12.82, 0.0, 20.2], [-11.22, 3.83, 21.13], [-12.82, 1.44, 21.68], [-11.22, 2.38, 22.56], [-12.82, 3.33, 23.49], [-11.22, 1.05, 24.12], [-12.82, 4.7, 24.97], [-11.2, 4.13, 26.02], [-9.62, 1.73, 7.27], [-8.01, 2.32, 8.3], [-9.61, 3.43, 9.16], [-8.01, 0.97, 9.82], [-9.62, 0.01, 10.7], [-8.01, 3.82, 11.61], [-9.61, 1.45, 12.16], [-8.01, 2.38, 13.07], [-9.61, 3.3, 14.0], [-8.01, 0.92, 14.53], [-9.61, 0.0, 15.45], [-8.01, 3.83, 16.37], [-9.61, 1.45, 16.9], [-8.01, 2.38, 17.83], [-9.61, 3.3, 18.75], [-8.01, 0.92, 19.28], [-9.61, 0.0, 20.2], [-8.01, 3.83, 21.13], [-9.61, 1.44, 21.68], [-8.01, 2.38, 22.56], [-9.61, 3.33, 23.47], [-8.01, 1.06, 24.12], [-9.61, 4.7, 24.95], [-8.02, 4.12, 26.02], [-6.41, 1.73, 7.27], [-4.81, 2.32, 8.3], [-6.41, 3.43, 9.16], [-4.81, 0.97, 9.82], [-6.41, 0.01, 10.7], [-4.81, 3.82, 11.61], [-6.41, 1.45, 12.16], [-4.81, 2.38, 13.07], [-6.41, 3.3, 14.0], [-4.81, 0.92, 14.53], [-6.41, 0.0, 15.45], [-4.81, 3.83, 16.37], [-6.41, 1.45, 16.9], [-4.81, 2.38, 17.83], [-6.41, 3.3, 18.75], [-4.81, 0.92, 19.28], [-6.41, 0.0, 20.2], [-4.81, 3.83, 21.13], [-6.41, 1.44, 21.68], [-4.8, 2.38, 22.57], [-6.41, 3.34, 23.48], [-4.81, 1.05, 24.12], [-6.41, 4.7, 24.96], [-4.82, 4.14, 26.04], [-3.21, 1.73, 7.27], [-1.6, 2.32, 8.3], [-3.2, 3.43, 9.16], [-1.6, 0.97, 9.82], [-3.21, 0.01, 10.7], [-1.6, 3.82, 11.61], [-3.2, 1.45, 12.16], [-1.6, 2.38, 13.07], [-3.2, 3.3, 14.0], [-1.6, 0.92, 14.53], [-3.2, 0.0, 15.45], [-1.6, 3.83, 16.37], [-3.2, 1.45, 16.9], [-1.6, 2.38, 17.83], [-3.2, 3.3, 18.75], [-1.6, 0.92, 19.28], [-3.2, 0.0, 20.2], [-1.6, 3.84, 21.13], [-3.2, 1.45, 21.68], [-1.6, 2.38, 22.58], [-3.2, 3.33, 23.49], [-1.6, 1.04, 24.12], [-3.2, 4.7, 24.97], [-1.6, 4.15, 26.07], [-0.0, 1.73, 7.27], [-14.42, 2.32, 8.3], [-16.02, 3.43, 9.16], [-14.42, 0.97, 9.82], [-0.0, 0.01, 10.7], [-14.42, 3.82, 11.61], [-16.02, 1.45, 12.16], [-14.42, 2.38, 13.07], [0.0, 3.3, 14.0], [-14.42, 0.92, 14.53], [0.0, 0.0, 15.45], [-14.42, 3.83, 16.37], [0.0, 1.45, 16.9], [-14.42, 2.38, 17.83], [0.0, 3.3, 18.75], [-14.42, 0.92, 19.28], [0.0, 0.0, 20.2], [-14.42, 3.83, 21.13], [-16.02, 1.45, 21.67], [-14.42, 2.38, 22.58], [-16.02, 3.33, 23.5], [-14.42, 1.04, 24.12], [-16.02, 4.7, 24.99], [-14.41, 4.14, 26.06], [-13.02, 1.26, 53.21], [-14.33, 3.65, 51.4], [-15.63, 1.28, 49.58], [-14.38, 3.64, 46.34], [-13.07, 1.27, 44.53], [-15.76, 1.27, 42.71], [-13.08, 1.28, 39.48], [-14.4, 3.65, 37.68], [-15.7, 1.28, 35.86], [-14.47, 3.62, 32.69], [-13.16, 1.26, 30.86], [-15.81, 1.27, 28.97], [-9.02, 3.64, 53.21], [-10.32, 1.27, 51.4], [-11.63, 3.66, 49.58], [-10.38, 1.27, 46.34], [-9.06, 3.64, 44.53], [-11.76, 3.65, 42.71], [-9.07, 3.65, 39.48], [-10.39, 1.28, 37.68], [-11.7, 3.65, 35.86], [-10.35, 1.29, 32.52], [-9.11, 3.66, 30.63], [-11.94, 3.6, 29.07], [-5.01, 1.26, 53.21], [-6.32, 3.65, 51.4], [-7.62, 1.28, 49.58], [-6.37, 3.64, 46.34], [-5.05, 1.27, 44.53], [-7.75, 1.27, 42.71], [-5.07, 1.28, 39.48], [-6.38, 3.65, 37.68], [-7.69, 1.28, 35.86], [-6.45, 3.63, 32.53], [-5.1, 1.26, 30.74], [-7.75, 1.31, 28.86], [-1.0, 3.64, 53.21], [-2.31, 1.27, 51.4], [-3.62, 3.66, 49.58], [-2.36, 1.27, 46.34], [-1.05, 3.64, 44.53], [-3.75, 3.65, 42.71], [-1.06, 3.65, 39.48], [-2.38, 1.28, 37.68], [-3.68, 3.65, 35.86], [-2.43, 1.27, 32.59], [-1.09, 3.63, 30.76], [-3.73, 3.62, 29.0]], "relaxed_positions_A": [[-12.82, 1.73, 7.27], [-11.22, 2.32, 8.3], [-12.82, 3.43, 9.16], [-11.22, 0.97, 9.82], [-12.82, 0.01, 10.7], [-11.22, 3.82, 11.61], [-12.82, 1.45, 12.16], [-11.22, 2.38, 13.07], [-12.82, 3.3, 14.0], [-11.22, 0.92, 14.53], [-12.82, 0.0, 15.45], [-11.22, 3.83, 16.37], [-12.82, 1.45, 16.9], [-11.22, 2.38, 17.83], [-12.82, 3.3, 18.75], [-11.22, 0.92, 19.28], [-12.82, 0.0, 20.2], [-11.22, 3.82, 21.11], [-12.82, 1.44, 21.67], [-11.22, 2.38, 22.56], [-12.82, 3.35, 23.45], [-11.22, 1.06, 24.11], [-12.82, 4.7, 24.96], [-11.21, 4.07, 25.97], [-9.62, 1.73, 7.27], [-8.01, 2.32, 8.3], [-9.61, 3.43, 9.16], [-8.01, 0.97, 9.82], [-9.62, 0.01, 10.7], [-8.01, 3.82, 11.61], [-9.61, 1.45, 12.16], [-8.01, 2.38, 13.07], [-9.61, 3.3, 14.0], [-8.01, 0.92, 14.53], [-9.61, 0.0, 15.45], [-8.01, 3.83, 16.37], [-9.61, 1.45, 16.9], [-8.01, 2.38, 17.83], [-9.61, 3.3, 18.75], [-8.01, 0.92, 19.28], [-9.61, 0.0, 20.2], [-8.01, 3.82, 21.11], [-9.61, 1.44, 21.67], [-8.01, 2.38, 22.57], [-9.62, 3.36, 23.44], [-8.01, 1.06, 24.12], [-9.61, 4.69, 24.95], [-8.02, 4.04, 25.96], [-6.41, 1.73, 7.27], [-4.81, 2.32, 8.3], [-6.41, 3.43, 9.16], [-4.81, 0.97, 9.82], [-6.41, 0.01, 10.7], [-4.81, 3.82, 11.61], [-6.41, 1.45, 12.16], [-4.81, 2.38, 13.07], [-6.41, 3.3, 14.0], [-4.81, 0.92, 14.53], [-6.41, 0.0, 15.45], [-4.81, 3.83, 16.37], [-6.41, 1.45, 16.9], [-4.81, 2.38, 17.83], [-6.41, 3.3, 18.75], [-4.81, 0.92, 19.28], [-6.41, 0.0, 20.2], [-4.81, 3.82, 21.11], [-6.41, 1.44, 21.67], [-4.8, 2.38, 22.57], [-6.41, 3.36, 23.44], [-4.81, 1.06, 24.12], [-6.42, 4.69, 24.96], [-4.82, 4.08, 25.99], [-3.21, 1.73, 7.27], [-1.6, 2.32, 8.3], [-3.2, 3.43, 9.16], [-1.6, 0.97, 9.82], [-3.21, 0.01, 10.7], [-1.6, 3.82, 11.61], [-3.2, 1.45, 12.16], [-1.6, 2.38, 13.07], [-3.2, 3.3, 14.0], [-1.6, 0.92, 14.53], [-3.2, 0.0, 15.45], [-1.6, 3.83, 16.37], [-3.2, 1.45, 16.9], [-1.6, 2.38, 17.83], [-3.2, 3.3, 18.75], [-1.6, 0.92, 19.28], [-3.2, 0.0, 20.2], [-1.6, 3.82, 21.12], [-3.2, 1.44, 21.67], [-1.6, 2.38, 22.58], [-3.2, 3.35, 23.46], [-1.6, 1.05, 24.13], [-3.21, 4.7, 24.97], [-1.61, 4.08, 26.02], [-0.0, 1.73, 7.27], [-14.42, 2.32, 8.3], [-16.02, 3.43, 9.16], [-14.42, 0.97, 9.82], [-0.0, 0.01, 10.7], [-14.42, 3.82, 11.61], [-16.02, 1.45, 12.16], [-14.42, 2.38, 13.07], [0.0, 3.3, 14.0], [-14.42, 0.92, 14.53], [0.0, 0.0, 15.45], [-14.42, 3.83, 16.37], [0.0, 1.45, 16.9], [-14.42, 2.38, 17.83], [0.0, 3.3, 18.75], [-14.42, 0.92, 19.28], [0.0, 0.0, 20.2], [-14.42, 3.82, 21.12], [-16.02, 1.44, 21.67], [-14.43, 2.38, 22.58], [-16.02, 3.35, 23.47], [-14.42, 1.06, 24.13], [-16.02, 4.69, 25.0], [-14.41, 4.07, 26.01], [-13.03, 1.24, 53.15], [-14.34, 3.62, 51.33], [-15.64, 1.26, 49.52], [-14.39, 3.62, 46.27], [-13.08, 1.25, 44.46], [-15.77, 1.25, 42.65], [-13.09, 1.25, 39.42], [-14.41, 3.63, 37.61], [-15.71, 1.25, 35.8], [-14.47, 3.6, 32.62], [-13.16, 1.24, 30.83], [-15.8, 1.28, 28.85], [-9.03, 3.61, 53.15], [-10.33, 1.25, 51.33], [-11.64, 3.63, 49.52], [-10.39, 1.25, 46.27], [-9.07, 3.62, 44.46], [-11.77, 3.62, 42.65], [-9.08, 3.63, 39.42], [-10.4, 1.26, 37.61], [-11.71, 3.63, 35.8], [-10.36, 1.29, 32.48], [-9.1, 3.66, 30.62], [-11.92, 3.59, 29.02], [-5.02, 1.24, 53.15], [-6.33, 3.62, 51.33], [-7.63, 1.26, 49.52], [-6.38, 3.62, 46.27], [-5.06, 1.25, 44.46], [-7.76, 1.25, 42.65], [-5.08, 1.25, 39.42], [-6.39, 3.63, 37.61], [-7.7, 1.25, 35.8], [-6.45, 3.62, 32.51], [-5.1, 1.25, 30.74], [-7.76, 1.32, 28.81], [-1.01, 3.61, 53.15], [-2.32, 1.25, 51.33], [-3.63, 3.63, 49.52], [-2.37, 1.25, 46.27], [-1.06, 3.62, 44.46], [-3.76, 3.62, 42.65], [-1.07, 3.63, 39.42], [-2.39, 1.26, 37.61], [-3.69, 3.63, 35.8], [-2.4, 1.26, 32.51], [-1.08, 3.63, 30.69], [-3.76, 3.6, 28.97]], "largest_force_eV_per_A": 0.032}, "notes_on_the_results": {"warnings": ["The comparison with measurements had no search of the whole zone, and took every spin–orbit shift from r²SCAN, so it doesn't test how the edges of PbI₂ are found here."]}, "run_times": ["structure search with the learned potential PET-MAD and D3 (168 atoms): 403 s on 16 vCPUs (AMD EPYC).", "r²SCAN+rVV10 potentials and edges of a bulk crystal in our DFT code, 2 runs (6 atoms): 5 to 6 s each on 16 vCPUs (AMD EPYC, Intel Xeon).", "HSE06 band edges of a bulk crystal in our DFT code, 2 runs (6 atoms): 5 to 16 s each on 16 vCPUs (AMD EPYC).", "r²SCAN+rVV10 relaxation of a slab in our DFT code, 3 runs (48 to 168 atoms): 41 to 744 s each on 16 vCPUs (AMD EPYC).", "r²SCAN+rVV10 single point of a slab in our DFT code, 3 runs (48 to 168 atoms): 38 to 350 s each on 16 vCPUs (AMD EPYC).", "HSE06 band edges of SnO₂, at listed points and over the zone, in our DFT code (6 atoms): 7 s on 16 vCPUs (AMD EPYC).", "HSE06 band edges of PbI₂, at listed points and over the zone, in our DFT code (6 atoms): 19 s on 16 vCPUs (Intel Xeon).", "HSE06 band edges of PbI₂ over the zone, without and with spin–orbit coupling, each started from r²SCAN, in our DFT code (6 atoms): 486 s on 16 vCPUs (Intel Xeon)."]}